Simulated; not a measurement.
{"formula": "TiW2", "space_group": "P-3m1", "property": "magnetic ordering temperature, exchange couplings and magnons", "method": {"name": "r²SCAN linear response, with a classical Monte Carlo", "program": "The DFT code and UppASD 6.0.2"}, "notes": ["The spins are turned slightly, with all the electrons free to relax, and the energy is mapped on E = −Σ J e·e over pairs of unit vectors, so a positive J favours parallel spins.", "The model leaves out anisotropy, which can hold a collinear order against a small gain.", "The Curie–Weiss temperature is much rougher than an ordering temperature, and can have the wrong sign where couplings compete.", "A coupling's neighbours are the number of such pairs that an atom of its first site has, on average.", "The values leave out spin–orbit coupling."], "caution": "Some of these results are doubtful; see the notes after them.", "values": {"neel_temperature_K": null, "mean_field_temperature_K": null, "curie_weiss_temperature_K": 121, "model_keeps_the_order": false, "magnon_bandwidth_meV": null, "mean_spins_with_what_they_induce_μB": {"Ti": 0.44}, "chief_couplings": [{"pair": "Ti–Ti", "distance_Å": 2.74, "neighbours": 2, "spins": "parallel", "J_meV": 11.4}, {"pair": "Ti–Ti", "distance_Å": 4.49, "neighbours": 6, "spins": "67% opposed", "J_meV": -0.6}, {"pair": "Ti–Ti", "distance_Å": 5.26, "neighbours": 12, "spins": "67% opposed", "J_meV": 0.5}, {"pair": "Ti–Ti", "distance_Å": 5.48, "neighbours": 2, "spins": "parallel", "J_meV": 3.1}, {"pair": "Ti–Ti", "distance_Å": 7.08, "neighbours": 12, "spins": "67% opposed", "J_meV": -0.34}, {"pair": "Ti–Ti", "distance_Å": 8.24, "neighbours": 6, "spins": "67% opposed", "J_meV": 0.35}, {"pair": "Ti–Ti", "distance_Å": 8.24, "neighbours": 6, "spins": "67% opposed", "J_meV": 0.2}]}, "structure": {"cell": {"a": 4.487, "c": 2.74}, "sites": [["Ti", "1a", 0, 0, 0], ["W", "2d", "1/3", "2/3", 0.3521]], "relaxed_in": "r²SCAN", "starting_structure": "a guess, made by putting other elements into another crystal's structure, and relaxing or resizing it with learned potentials"}, "ground_state": {"method": "r²SCAN", "program": "dft", "energy_above_hull_meV_per_atom": 9, "magnetic_order": "antiferromagnetic", "kind_of_order_is_decided_in_this_method": false}, "notes_on_the_results": {"notes": ["In this calculation it is a metal.", "All of one atom's couplings add up to: Ti +32.5 meV. In such a sum each counts as positive where it favours this order. The model fades them out between 12 and 24 Å, and each sum is of the faded ones, though the chief couplings are given whole. Pairs that the crystal's symmetry relates have different couplings in this order, which no Heisenberg model on a rigid lattice would give. The couplings are therefore averaged, and then add up to: Ti +35.1 meV. In the model, parallel spins lie 1.9 meV per spin above this order, with the structure held.", "In the model this order is stable against every small turn, so no spiral, canting or other order lies lower. That is for the averaged couplings. With those that were calculated, a small turn lowers this order's energy markedly, so a canted state or another order may lie lower.", "In a classical Monte Carlo (UppASD) it orders at 79 K, against 136 K in mean field. Moments this small change their size as they turn, which the model leaves out, so the temperatures may be wrong by a factor of two or more.", "Magnons, by UppASD's linear spin-wave theory without anisotropy: their band is 259 meV wide, and long waves travel at 25 km/s in the fastest direction. The long waves' speed in the slowest direction couldn't be settled. The higher magnons would be broadened by the electrons' spin flips. The model holds these small moments at a fixed size, so its magnons may be far off.", "Since the couplings that were calculated leave this order far from stable, neither its ordering temperatures nor its magnons count as values.", "The response is on a k-mesh of 972 points, with a smearing of 0.1 eV.", "A metal's distant couplings converge slowly. In our test on 142 metals of up to 16 atoms, by the force theorem, a k-mesh 1.5 times as fine, with the couplings faded out by 36 Å, changed the mean-field temperature by a median 1%. It changed those stiffnesses and magnon speeds that we would give as values by a median 3%, and one in ten by over 14%, and it reversed the order's stability against small turns in 9 of the metals.", "The remaining notes are on the crystal's structure and ground state.", "The magnetic order is undecided, since the lowest states are too close to rank with confidence. DFT often gives a metal weak moments that the real one lacks, so this one's may not be real."]}, "run_times": {"this_property": ["r²SCAN single point (6 atoms, 150 k-points, spin-polarised, light settings): 6 s on 4 vCPUs (AMD EPYC).", "r²SCAN single point with exchange couplings (6 atoms, 972 k-points, spin-polarised): 9.0 min on 8 vCPUs (Intel Xeon).", "UppASD, classical Heisenberg Monte Carlo temperature scan with the model's ground state and spin waves (2 spins and 1,240 couplings per cell, supercells of some thousands of spins): 5.0 min on 4 vCPUs (AMD EPYC).", "Together these used 93 vCPU-minutes."]}}